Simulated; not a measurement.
{"subject": "Diffusion of O along the Σ9 (221)[1-10] symmetric tilt boundary of Ir (fcc)", "series": ["Solutes and the host's own atoms diffusing along the Σ9 (221)[1-10] symmetric tilt boundary of Ir (fcc), in which the moving element changes", "Diffusion of O along grain boundaries of Ir (fcc), in which the boundary changes", "Diffusion of O along the Σ9 (221)[1-10] symmetric tilt boundary of metals, in which the host changes"], "method": "Plane-wave PAW r²SCAN, at a cutoff of 570 eV, with no spin–orbit coupling, zero-point energy, tunnelling or entropy. The periodic cell has 152 sites and one defect, 9.8 Å from its images. Its size is fixed, as are the atoms at its second boundary, 12.5 Å away. The perfect crystal's cell has 108 sites, and meshes that are about as dense. A learned potential proposed the defect's forms and the hops between them, some of several atoms at once, within about 4.5 Å of the boundary. An optimiser of ours then relaxed on r²SCAN's forces the forms that might be lowest, and the forms and saddles of the lowest routes, aiming at 0.03 eV/Å, on 4 k-points and with a Gaussian smearing of 0.25 eV. Those runs had no spin. Hops in which atoms pass from site to site in a ring round the cell were left out. Each relaxed hop was traced from end to end, in steps that move no atom by more than about 1 Å, so a short one may have no points but its ends and its top. No frequencies were calculated. Each energy is a single point on 28 k-points, with a search for lower electronic states, extrapolated from a smearing of 0.15 eV. There the program solves a few k-points and interpolates to the rest, and the search's trials take a coarser mesh. The other methods are such single points on r²SCAN's deciding structures, on 28 k-points, scaled to their own volume of Ir: PBEsol (510 eV, lengths × 0.9959) and RPBE (510 eV, lengths × 1.011). Lengths, charges and moments are r²SCAN's. A route is a chain of hops that carries O on without end, at least partly along the named direction, and its migration barrier is its highest point over that defect's lowest form. Each activation energy counts from the lowest state in its own cell, so where the boundary binds the mover it can have a higher one than the crystal and still carry more. An activation energy adds the cost of forming that defect from the lowest state of O in the same cell, with the host's atoms taken from or given to the perfect crystal. O was made to travel only as an interstitial.", "known_errors": "In random cases without a gap, a second search, twice as hard and on another potential, changed the easiest direction's value by 0.03 eV on average (2% of the mean value), and by over 0.1 eV in 4 of 32, and the other direction's by 0.02 eV on average (1% of the mean value), and by over 0.1 eV in 3 of 32. In tests, mostly of metals' grain boundaries, a new search in a cell of about twice the area changed the easiest direction's value by 0.15 eV on average (8% of the mean value), and by over 0.1 eV in 7 of 12, and the other direction's by 0.13 eV on average (6% of the mean value), and by over 0.1 eV in 3 of 11. One ordered boundary or interface at 0 K isn't a real one, which is more disordered and has many routes.", "lab_check": "This sort missed its lab check, of activation energies in metals. Differences between guests in one metal were off by 0.41 eV, or 148% of their measured size. Differences between metals' self-diffusion were off by 0.50 eV, or 54% of their measured size. Most guests' measurements are of the triple product, which includes segregation, and were compared with the route's top over the guest in the perfect crystal. The median of three of our higher-energy boundaries stood for a polycrystal. Each was taken in its easiest direction, though a real polycrystal needs the harder ones too.", "clean_boundary": {"method": "r²SCAN", "crystal": "fcc", "sigma": 9, "disorientation_deg": 38.94, "energy_J_m2": 1.286, "excess_volume_A": 0.3, "work_of_separation_J_m2": 4.45, "roomiest_hole_radius_A": 2.12, "roomiest_hole_radius_in_the_bulk_A": 1.92, "repeat_in_coincidence_cells": 1, "found_by": "A search of 1,811 trials on interatomic potentials, ranked by the learned PET-MAD, varied the grains' slide, the boundary's number of atoms and its repeat, at the crystal's composition. r²SCAN relaxed the lowest candidates, and this is the lowest of those that ended soundly, or the simplest that ties with it."}, "in_the_perfect_crystal": [{"defect": "O on a site", "searched": {"PET-MAD": {"starts": 5, "forms": 1}, "r²SCAN": {"forms": 1}}, "forms": [{"form": "A", "O": {"neighbours_A": {"Ir": [1.98, 1.98, 1.98]}, "next_atom_beyond_those_A": 2.99, "Voronoi_volume_A3": 13.6, "from_the_nearest_Ir_site_A": 1.2, "Bader_charge_e": -0.85}, "over_the_lowest_form_eV": {"r²SCAN": 0.0}}], "lowest_form_over_the_lowest_state_of_O_here_eV": {"r²SCAN": 0.0, "PBEsol": 0.0, "RPBE": 0.0}}, {"defect": "O as an interstitial", "searched": {"PET-MAD": {"starts": 23, "forms": 2, "paths": 8}, "r²SCAN": {"forms": 2, "paths": 2}}, "forms": [{"form": "A", "O": {"neighbours_A": {"Ir": [1.94, 1.94, 1.94, 1.94]}, "next_atom_beyond_those_A": 3.19, "Voronoi_volume_A3": 10.7, "Bader_charge_e": -0.95}, "over_the_lowest_form_eV": {"r²SCAN": 0.0}}, {"form": "B", "O": {"neighbours_A": {"Ir": [1.91, 1.92, 2.1, 2.11, 2.46, 2.48]}, "next_atom_beyond_those_A": 2.92, "Voronoi_volume_A3": 9.6, "Bader_charge_e": -0.93}, "over_the_lowest_form_eV": {"r²SCAN": 2.51}}], "lowest_form_over_the_lowest_state_of_O_here_eV": {"r²SCAN": 0.3, "PBEsol": 0.3, "RPBE": 0.42}, "main_hops": [{"hop": 1, "between_forms": ["A", "B"], "atoms_that_move_A": [["O", 1.28]], "O_at_the_top": {"neighbours_A": {"Ir": [1.91, 1.91, 1.91]}, "next_atom_beyond_those_A": 2.51, "Voronoi_volume_A3": 9.9, "Bader_charge_e": -0.94}, "top_over_its_two_ends_eV": {"r²SCAN": [2.56, 0.05]}, "top_over_the_lowest_form_eV": {"r²SCAN": 2.56}}], "lowest_route_in_any_direction": {"hops_in_a_repeat": 2, "repeat_A": 2.72, "highest_hop": 1, "migration_barrier_eV": {"r²SCAN": 2.56, "PBEsol": 2.35, "RPBE": 2.21}}}], "at_the_boundary": [{"defect": "O on a site", "searched": {"PET-MAD": {"starts": 23, "forms": 9}, "r²SCAN": {"forms": 4}}, "forms": [{"form": "A", "O": {"height_A": 0.04, "neighbours_A": {"Ir": [2.02, 2.03, 2.04]}, "next_atom_beyond_those_A": 2.67, "Voronoi_volume_A3": 14.9, "from_the_nearest_Ir_site_A": 1.35, "Bader_charge_e": -0.82}, "over_the_lowest_form_eV": {"r²SCAN": 0.0}}, {"form": "B", "O": {"height_A": 0.86, "neighbours_A": {"Ir": [2.03, 2.06, 2.07]}, "next_atom_beyond_those_A": 2.81, "Voronoi_volume_A3": 14.6, "from_the_nearest_Ir_site_A": 0.98, "Bader_charge_e": -0.84}, "over_the_lowest_form_eV": {"r²SCAN": 0.08}}], "lowest_form_over_the_lowest_state_of_O_here_eV": {"r²SCAN": 0.0, "PBEsol": 0.0, "RPBE": 0.0}}, {"defect": "O as an interstitial", "searched": {"PET-MAD": {"starts": 71, "forms": 24, "paths": 167}, "r²SCAN": {"forms": 10, "paths": 8, "further_tops_looked_at": 6}}, "forms": [{"form": "A", "O": {"height_A": 0.69, "neighbours_A": {"Ir": [1.95, 1.98, 1.99]}, "next_atom_beyond_those_A": 2.49, "Voronoi_volume_A3": 11.6, "Bader_charge_e": -0.89}, "over_the_lowest_form_eV": {"r²SCAN": 0.0}}, {"form": "B", "O": {"height_A": 1.07, "neighbours_A": {"Ir": [2.0, 2.0, 2.0, 2.24]}, "next_atom_beyond_those_A": 2.82, "Voronoi_volume_A3": 11.7, "Bader_charge_e": -0.92}, "over_the_lowest_form_eV": {"r²SCAN": 0.05}}, {"form": "C", "O": {"height_A": 0.05, "neighbours_A": {"Ir": [1.98, 2.0, 2.0, 2.0]}, "next_atom_beyond_those_A": 3.23, "Voronoi_volume_A3": 12.2, "Bader_charge_e": -0.94}, "over_the_lowest_form_eV": {"r²SCAN": 0.08}}, {"form": "D", "O": {"height_A": 0.62, "neighbours_A": {"Ir": [1.93, 2.05, 2.07, 2.4, 2.41]}, "next_atom_beyond_those_A": 2.9, "Voronoi_volume_A3": 12.0, "Bader_charge_e": -0.91}, "over_the_lowest_form_eV": {"r²SCAN": 0.17}}, {"form": "E", "O": {"height_A": 0.05, "neighbours_A": {"Ir": [2.0, 2.0, 2.01]}, "next_atom_beyond_those_A": 2.53, "Voronoi_volume_A3": 11.5, "Bader_charge_e": -0.84}, "over_the_lowest_form_eV": {"r²SCAN": 0.29}}, {"form": "F", "O": {"height_A": 2.01, "neighbours_A": {"Ir": [1.96, 1.98, 1.98, 2.0]}, "next_atom_beyond_those_A": 2.68, "Voronoi_volume_A3": 10.8, "Bader_charge_e": -0.92}, "over_the_lowest_form_eV": {"r²SCAN": 0.78}}, {"form": "G", "O": {"height_A": 1.02, "neighbours_A": {"Ir": [1.99, 2.02, 2.06, 2.36]}, "next_atom_beyond_those_A": 2.96, "Voronoi_volume_A3": 13.0, "Bader_charge_e": -0.87}, "host_atoms_well_off_their_sites": 1, "over_the_lowest_form_eV": {"r²SCAN": 1.31}}, {"form": "H", "O": {"height_A": 1.48, "neighbours_A": {"Ir": [1.97, 2.06, 2.09]}, "next_atom_beyond_those_A": 2.46, "Voronoi_volume_A3": 11.6, "Bader_charge_e": -0.87}, "host_atoms_well_off_their_sites": 1, "over_the_lowest_form_eV": {"r²SCAN": 1.41}}, {"form": "I", "O": {"height_A": 1.14, "neighbours_A": {"Ir": [1.93, 1.93, 1.94, 1.97]}, "next_atom_beyond_those_A": 2.73, "Voronoi_volume_A3": 10.8, "Bader_charge_e": -0.96}, "over_the_lowest_form_eV": {"r²SCAN": 1.7}}], "lowest_form_over_the_lowest_state_of_O_here_eV": {"r²SCAN": 0.1, "PBEsol": 0.04, "RPBE": 0.18}, "main_hops": [{"hop": 1, "between_forms": ["D", "B"], "atoms_that_move_A": [["O", 1.63]], "O_at_the_top": {"height_A": 0.73, "neighbours_A": {"Ir": [2.02, 2.08, 2.19, 2.27, 2.37]}, "next_atom_beyond_those_A": 2.69, "Voronoi_volume_A3": 11.4, "Bader_charge_e": -0.9}, "top_over_its_two_ends_eV": {"r²SCAN": [0.12, 0.24]}, "top_over_the_lowest_form_eV": {"r²SCAN": 0.29}}, {"hop": 2, "between_forms": ["H", "F"], "atoms_that_move_A": [["O", 1.37], ["Ir", 0.9]], "O_at_the_top": {"height_A": 1.76, "neighbours_A": {"Ir": [2.01, 2.05, 2.05]}, "next_atom_beyond_those_A": 2.38, "Voronoi_volume_A3": 11.4, "Bader_charge_e": -0.9}, "top_over_its_two_ends_eV": {"r²SCAN": [0.31, 0.93]}, "top_over_the_lowest_form_eV": {"r²SCAN": 1.72}}, {"hop": 3, "between_forms": ["I", "F"], "atoms_that_move_A": [["O", 0.91]], "O_at_the_top": {"height_A": 1.41, "neighbours_A": {"Ir": [1.94, 1.96, 1.96, 2.11, 2.44]}, "next_atom_beyond_those_A": 3.08, "Voronoi_volume_A3": 10.7, "Bader_charge_e": -0.97}, "top_over_its_two_ends_eV": {"r²SCAN": [0.13, 1.06]}, "top_over_the_lowest_form_eV": {"r²SCAN": 1.84}}, {"hop": 4, "between_forms": ["G", "E"], "atoms_that_move_A": [["Ir", 1.57], ["O", 1.23]], "O_at_the_top": {"height_A": 0.18, "neighbours_A": {"Ir": [1.92, 1.96, 1.99]}, "next_atom_beyond_those_A": 2.73, "Voronoi_volume_A3": 11.9, "Bader_charge_e": -0.87}, "top_over_its_two_ends_eV": {"r²SCAN": [0.54, 1.55]}, "top_over_the_lowest_form_eV": {"r²SCAN": 1.85}}, {"hop": 5, "between_forms": ["I", "B"], "atoms_that_move_A": [["O", 1.67]], "O_at_the_top": {"height_A": 0.96, "neighbours_A": {"Ir": [1.88, 1.89, 1.89, 2.26]}, "next_atom_beyond_those_A": 2.8, "Voronoi_volume_A3": 11.2, "Bader_charge_e": -0.93}, "top_over_its_two_ends_eV": {"r²SCAN": [0.28, 1.94]}, "top_over_the_lowest_form_eV": {"r²SCAN": 1.99}}], "lowest_route_along_[1-10]": {"hops_in_a_repeat": 2, "repeat_A": {"[1-10]": 2.72, "[11-4]": 0.0}, "highest_hop": 1, "migration_barrier_eV": {"r²SCAN": 0.29, "PBEsol": 0.16, "RPBE": 0.23}}, "lowest_route_along_[11-4]": {"hops_in_a_repeat": 12, "repeat_A": {"[1-10]": 2.72, "[11-4]": 8.16}, "highest_hop": 5, "migration_barrier_eV": {"r²SCAN": 1.99, "PBEsol": 2.05, "RPBE": 1.84}}}], "result": {"in the perfect crystal": {"carried_in_r²SCAN_by": "O as an interstitial", "activation_energy_eV": {"r²SCAN": 2.86, "PBEsol": 2.65, "RPBE": 2.63}}, "along [1-10]": {"carried_in_r²SCAN_by": "O as an interstitial", "activation_energy_eV": {"r²SCAN": 0.39, "PBEsol": 0.2, "RPBE": 0.41}}, "along [11-4]": {"carried_in_r²SCAN_by": "O as an interstitial", "activation_energy_eV": {"r²SCAN": 2.09, "PBEsol": 2.09, "RPBE": 2.03}}, "segregation_energy_eV_negative_if_bound": {"r²SCAN": -0.85, "PBEsol": -0.99, "RPBE": -0.86}, "easiest_top_over_the_lowest_state_in_the_perfect_crystal_eV": {"r²SCAN": -0.45, "PBEsol": -0.79, "RPBE": -0.45}, "easiest_direction_less_the_perfect_crystal_eV": {"r²SCAN": -2.47, "PBEsol": -2.45, "RPBE": -2.22}, "agreement": "The methods agree on the sign. In r²SCAN, PBEsol and RPBE the activation energy is lower along the boundary. They span 0.25 eV, or 10% of the largest.", "with_the_segregation_energy_counted": {"about": "That difference plus the segregation energy is the change in the activation energy of the flux of O, while it's dilute and in equilibrium with the perfect crystal. A strongly bound one soon fills its sites, and then gains less.", "easiest_direction_less_the_perfect_crystal_eV": {"r²SCAN": -3.32, "PBEsol": -3.44, "RPBE": -3.08}, "agreement": "The methods agree on the sign. In r²SCAN, PBEsol and RPBE that flux has a lower activation energy along the boundary. They span 0.36 eV, or 10% of the largest."}, "log10_rates": {"about": "The common logarithm of (kT/h) exp(−E/kT), per second, with that activation energy as E. The prefactor is assumed, and entropies and correlation are left out, so it may be off by a few powers of ten.", "at_100_C": {"easiest direction": {"r²SCAN": 7.6, "PBEsol": 10.2, "RPBE": 7.4, "spread": 2.8}, "perfect crystal": {"r²SCAN": -25.7, "PBEsol": -22.9, "RPBE": -22.6, "spread": 3.1}}, "at_400_C": {"easiest direction": {"r²SCAN": 10.2, "PBEsol": 11.6, "RPBE": 10.1, "spread": 1.5}, "perfect crystal": {"r²SCAN": -8.3, "PBEsol": -6.7, "RPBE": -6.5, "spread": 1.8}}}}, "structures": {"of": "O as an interstitial, at the boundary, relaxed in r²SCAN", "cell_A": [[5.4376, 8.1564, 0.0], [-5.4376, 8.1564, 0.0], [0.0, 0.0, 24.9579]], "boundary_at_z_A": 12.48, "symbols": "Ir Ir Ir Ir Ir Ir Ir Ir Ir Ir Ir Ir Ir Ir Ir Ir Ir Ir Ir Ir Ir Ir Ir Ir Ir Ir Ir Ir Ir Ir Ir Ir Ir Ir Ir Ir Ir Ir Ir Ir Ir Ir Ir Ir Ir Ir Ir Ir Ir Ir Ir Ir Ir Ir Ir Ir Ir Ir Ir Ir Ir Ir Ir Ir Ir Ir Ir Ir Ir Ir Ir Ir Ir Ir Ir Ir Ir Ir Ir Ir Ir Ir Ir Ir Ir Ir Ir Ir Ir Ir Ir Ir Ir Ir Ir Ir Ir Ir Ir Ir Ir Ir Ir Ir Ir Ir Ir Ir Ir Ir Ir Ir Ir Ir Ir Ir Ir Ir Ir Ir Ir Ir Ir Ir Ir Ir Ir Ir Ir Ir Ir Ir Ir Ir Ir Ir Ir Ir Ir Ir Ir Ir Ir Ir Ir Ir Ir Ir Ir Ir Ir Ir O", "lowest_form_A": [[-0.68, 14.33, 0.55], [-2.04, 8.36, 1.16], [-0.68, 10.69, 1.72], [-2.04, 14.77, 23.24], [-0.68, 12.43, 23.79], [-2.04, 10.25, 24.41], [2.04, 6.18, 0.55], [0.68, 0.2, 1.16], [2.04, 2.53, 1.72], [0.68, 6.61, 23.24], [2.04, 4.28, 23.79], [0.68, 2.1, 24.41], [2.04, 14.33, 0.55], [0.68, 8.36, 1.16], [2.04, 10.69, 1.72], [0.68, 14.77, 23.24], [2.04, 12.43, 23.79], [0.68, 10.25, 24.41], [4.76, 14.33, 0.55], [3.4, 8.36, 1.16], [4.76, 10.69, 1.72], [3.4, 14.77, 23.24], [4.76, 12.43, 23.79], [3.4, 10.25, 24.41], [-2.04, 12.91, 2.4], [-0.68, 15.18, 3.05], [-2.04, 9.3, 3.66], [-0.68, 11.55, 4.3], [-2.04, 13.82, 4.96], [-0.68, 16.1, 5.59], [-2.04, 10.19, 6.22], [-0.68, 12.43, 6.86], [-2.04, 14.72, 7.48], [-0.68, 8.82, 8.15], [-2.04, 11.08, 8.76], [-0.68, 13.37, 9.39], [-2.04, 15.62, 10.06], [-0.68, 9.69, 10.7], [-2.07, 12.03, 11.23], [-0.68, 14.21, 11.93], [-2.18, 10.03, 12.92], [-0.68, 16.09, 13.67], [-2.05, 13.79, 14.24], [-0.68, 11.65, 15.08], [-2.04, 9.29, 15.53], [-0.68, 15.18, 16.18], [-2.07, 12.93, 16.83], [-0.68, 10.64, 17.49], [-2.04, 8.37, 18.1], [-0.68, 14.28, 18.74], [-2.04, 12.03, 19.37], [-0.68, 9.74, 20.02], [-2.04, 15.63, 20.66], [-0.68, 13.38, 21.29], [-2.04, 11.1, 21.91], [-0.68, 8.84, 22.58], [0.68, 4.76, 2.4], [2.04, 7.02, 3.05], [0.68, 1.14, 3.67], [2.04, 3.39, 4.3], [0.68, 5.66, 4.96], [2.04, 7.94, 5.58], [0.68, 2.03, 6.23], [2.03, 4.28, 6.86], [0.68, 6.56, 7.49], [2.04, 0.67, 8.15], [0.68, 2.93, 8.78], [2.04, 5.21, 9.41], [0.68, 7.47, 10.06], [2.01, 1.54, 10.69], [0.67, 3.87, 11.3], [2.04, 6.05, 11.93], [0.66, 1.96, 13.01], [2.06, 7.92, 13.68], [0.68, 5.62, 14.2], [2.02, 3.39, 14.89], [0.68, 1.13, 15.55], [2.03, 7.02, 16.18], [0.67, 4.76, 16.79], [2.04, 2.49, 17.46], [0.68, 0.21, 18.1], [2.03, 6.12, 18.74], [0.68, 3.87, 19.36], [2.04, 1.59, 19.99], [0.68, 7.48, 20.67], [2.04, 5.22, 21.29], [0.68, 2.94, 21.91], [2.04, 0.68, 22.56], [0.68, 12.91, 2.4], [2.04, 15.18, 3.05], [0.68, 9.3, 3.66], [2.04, 11.55, 4.3], [0.68, 13.82, 4.96], [2.04, 16.1, 5.58], [0.68, 10.19, 6.22], [2.04, 12.44, 6.86], [0.68, 14.72, 7.48], [2.04, 8.82, 8.15], [0.68, 11.08, 8.76], [2.04, 13.36, 9.41], [0.68, 15.62, 10.06], [2.06, 9.69, 10.69], [0.71, 12.03, 11.23], [2.03, 14.2, 11.93], [0.83, 10.03, 12.92], [2.02, 16.07, 13.68], [0.68, 13.79, 14.24], [2.05, 11.55, 14.89], [0.68, 9.3, 15.53], [2.05, 15.18, 16.18], [0.71, 12.93, 16.83], [2.04, 10.65, 17.46], [0.68, 8.37, 18.1], [2.04, 14.28, 18.74], [0.68, 12.03, 19.37], [2.04, 9.74, 19.99], [0.68, 15.63, 20.66], [2.04, 13.38, 21.29], [0.68, 11.1, 21.91], [2.04, 8.84, 22.56], [3.4, 12.91, 2.4], [4.76, 15.18, 3.05], [3.4, 9.3, 3.67], [4.76, 11.55, 4.3], [3.4, 13.82, 4.96], [4.76, 16.1, 5.58], [3.4, 10.19, 6.23], [4.76, 12.44, 6.86], [3.4, 14.72, 7.49], [4.76, 8.82, 8.16], [3.4, 11.09, 8.78], [4.76, 13.36, 9.41], [3.4, 15.62, 10.06], [4.76, 9.7, 10.73], [3.4, 12.03, 11.3], [4.76, 14.21, 11.93], [3.42, 10.11, 13.01], [4.76, 16.1, 13.66], [3.39, 13.78, 14.2], [4.76, 11.55, 14.88], [3.4, 9.29, 15.55], [4.76, 15.18, 16.16], [3.41, 12.92, 16.79], [4.76, 10.65, 17.46], [3.4, 8.37, 18.09], [4.76, 14.27, 18.72], [3.4, 12.03, 19.36], [4.76, 9.74, 19.99], [3.4, 15.64, 20.67], [4.76, 13.38, 21.28], [3.4, 11.1, 21.91], [4.76, 8.84, 22.56], [-0.68, 11.3, 13.17]], "top_of_the_easiest_route_A": [[-0.68, 14.33, 0.55], [-2.04, 8.36, 1.16], [-0.68, 10.69, 1.72], [-2.04, 14.77, 23.24], [-0.68, 12.43, 23.79], [-2.04, 10.25, 24.41], [2.04, 6.18, 0.55], [0.68, 0.2, 1.16], [2.04, 2.53, 1.72], [0.68, 6.61, 23.24], [2.04, 4.28, 23.79], [0.68, 2.1, 24.41], [2.04, 14.33, 0.55], [0.68, 8.36, 1.16], [2.04, 10.69, 1.72], [0.68, 14.77, 23.24], [2.04, 12.43, 23.79], [0.68, 10.25, 24.41], [4.76, 14.33, 0.55], [3.4, 8.36, 1.16], [4.76, 10.69, 1.72], [3.4, 14.77, 23.24], [4.76, 12.43, 23.79], [3.4, 10.25, 24.41], [-2.04, 12.91, 2.4], [-0.68, 15.18, 3.05], [-2.04, 9.3, 3.67], [-0.69, 11.55, 4.3], [-2.05, 13.82, 4.97], [-0.69, 16.1, 5.6], [-2.05, 10.19, 6.23], [-0.69, 12.44, 6.86], [-2.05, 14.72, 7.5], [-0.69, 8.82, 8.15], [-2.05, 11.1, 8.77], [-0.69, 13.36, 9.42], [-2.05, 15.62, 10.08], [-0.62, 9.77, 10.67], [-2.04, 12.04, 11.32], [-0.68, 14.21, 11.94], [-2.0, 10.23, 13.11], [-0.67, 16.11, 13.65], [-2.03, 13.79, 14.21], [-0.66, 11.56, 14.89], [-2.01, 9.29, 15.59], [-0.67, 15.17, 16.17], [-2.03, 12.92, 16.8], [-0.66, 10.65, 17.47], [-2.03, 8.36, 18.1], [-0.67, 14.27, 18.73], [-2.03, 12.03, 19.36], [-0.67, 9.74, 19.99], [-2.03, 15.63, 20.66], [-0.68, 13.38, 21.28], [-2.04, 11.1, 21.91], [-0.68, 8.84, 22.56], [0.68, 4.76, 2.4], [2.04, 7.02, 3.05], [0.67, 1.14, 3.67], [2.03, 3.4, 4.3], [0.67, 5.67, 4.97], [2.03, 7.95, 5.6], [0.67, 2.04, 6.23], [2.02, 4.29, 6.86], [0.68, 6.57, 7.49], [2.02, 0.67, 8.14], [0.66, 2.94, 8.78], [2.04, 5.21, 9.41], [0.68, 7.47, 10.08], [1.93, 1.63, 10.66], [0.67, 3.86, 11.28], [2.03, 6.05, 11.94], [0.68, 1.99, 13.04], [2.05, 7.95, 13.65], [0.69, 5.62, 14.22], [2.05, 3.4, 14.89], [0.7, 1.12, 15.55], [2.05, 7.02, 16.17], [0.69, 4.76, 16.8], [2.05, 2.49, 17.47], [0.69, 0.2, 18.1], [2.05, 6.12, 18.73], [0.69, 3.87, 19.37], [2.04, 1.59, 19.99], [0.69, 7.48, 20.66], [2.04, 5.22, 21.28], [0.68, 2.94, 21.91], [2.04, 0.68, 22.56], [0.68, 12.91, 2.4], [2.04, 15.18, 3.05], [0.68, 9.3, 3.67], [2.03, 11.55, 4.3], [0.67, 13.82, 4.96], [2.03, 16.1, 5.59], [0.67, 10.19, 6.23], [2.03, 12.44, 6.86], [0.67, 14.72, 7.49], [2.03, 8.83, 8.17], [0.68, 11.09, 8.78], [2.02, 13.35, 9.4], [0.65, 15.61, 10.06], [2.04, 9.69, 10.76], [0.67, 12.0, 11.29], [2.01, 14.13, 11.96], [0.69, 10.12, 13.04], [2.07, 16.1, 13.68], [0.68, 13.79, 14.22], [2.05, 11.55, 14.9], [0.7, 9.29, 15.56], [2.05, 15.17, 16.17], [0.69, 12.92, 16.8], [2.05, 10.65, 17.47], [0.69, 8.36, 18.1], [2.05, 14.27, 18.74], [0.69, 12.03, 19.36], [2.05, 9.74, 19.99], [0.68, 15.63, 20.66], [2.04, 13.38, 21.29], [0.68, 11.1, 21.91], [2.04, 8.84, 22.56], [3.4, 12.91, 2.39], [4.76, 15.18, 3.05], [3.39, 9.3, 3.67], [4.75, 11.55, 4.3], [3.39, 13.82, 4.94], [4.75, 16.1, 5.6], [3.39, 10.19, 6.23], [4.73, 12.46, 6.84], [3.39, 14.72, 7.49], [4.74, 8.83, 8.17], [3.39, 11.09, 8.78], [4.75, 13.37, 9.41], [3.39, 15.55, 10.05], [4.73, 9.7, 10.75], [3.39, 12.01, 11.29], [4.77, 14.17, 11.96], [3.4, 10.13, 13.03], [4.8, 16.08, 13.74], [3.41, 13.78, 14.22], [4.77, 11.55, 14.9], [3.41, 9.29, 15.54], [4.77, 15.17, 16.2], [3.41, 12.91, 16.79], [4.77, 10.64, 17.46], [3.41, 8.36, 18.09], [4.76, 14.27, 18.74], [3.41, 12.03, 19.37], [4.76, 9.74, 19.99], [3.4, 15.63, 20.66], [4.76, 13.38, 21.29], [3.4, 11.1, 21.91], [4.76, 8.84, 22.56], [3.1, 0.39, 11.75]]}, "run_times": ["search for forms and paths on the learned potential PET-MAD, 15 runs (108 to 153 atoms): 2 to 273 s each on 8 vCPUs (AMD EPYC, Intel Xeon).", "search for forms and paths on the learned potential PET-MAD, 2 runs (152 to 153 atoms): 2 to 1,717 s each on 16 vCPUs (Intel Xeon).", "r²SCAN relaxations of forms, paths and saddles in the DFT code, 22 runs (152 to 153 atoms): 173 to 6,095 s each on 16 vCPUs (AMD EPYC, Intel Xeon).", "r²SCAN single point, with a search for lower electronic states, in the DFT code, 5 runs (109 to 152 atoms): 42 to 59 s each on one H100.", "PBEsol stresses of the perfect crystal, for its lattice, in the DFT code (1 atoms): 5 s on 16 vCPUs (AMD EPYC).", "PBEsol single point, with a search for lower electronic states, in the DFT code, 7 runs (108 to 153 atoms): 28 to 36 s each on one H100.", "PBEsol single point, with a search for lower electronic states, in the DFT code, 3 runs (109 to 152 atoms): 147 to 706 s each on 16 vCPUs (AMD EPYC, AMD EPYC 9755, Intel Xeon).", "RPBE stresses of the perfect crystal, for its lattice, in the DFT code (1 atoms): 5 s on 16 vCPUs (AMD EPYC).", "RPBE single point, with a search for lower electronic states, in the DFT code, 7 runs (108 to 153 atoms): 28 to 46 s each on one H100.", "RPBE single point, with a search for lower electronic states, in the DFT code, 3 runs (109 to 152 atoms): 209 to 762 s each on 16 vCPUs (AMD EPYC 9755, Intel Xeon).", "r²SCAN single point, with a search for lower electronic states, in the DFT code, 15 runs (108 to 153 atoms): 643 to 3,793 s each on 16 vCPUs (AMD EPYC, Intel Xeon, Intel Xeon 6975P-C).", "r²SCAN single point, with a search for lower electronic states, in the DFT code, 2 runs (108 to 152 atoms): 49 to 52 s each on one H200.", "r²SCAN relaxations of forms, paths and saddles in the DFT code, 5 runs (108 to 109 atoms): 278 to 2,405 s each on 8 vCPUs (AMD EPYC, Intel Xeon).", "PBEsol single point, with a search for lower electronic states, in the DFT code (108 atoms): 22 s on one H200.", "RPBE single point, with a search for lower electronic states, in the DFT code (108 atoms): 22 s on one H200."]}